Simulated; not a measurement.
{"material": "P-62m Pd₂Si(0001) on P6₃/mmc MoS₂(0001)", "family": "metals on semiconductors and insulators", "design": {"substrate": "MoS2", "film": "Pd2Si", "fit": 1}, "method": "One abrupt interface between two stoichiometric slabs in vacuum, at 0 K, with the film strained to the substrate. Indices are on the axes of each space group's standard setting. Each crystal was relaxed beforehand in r²SCAN+rVV10 in VASP. The learned potential PET-MAD ranked its faces and endings, and with D3 chose the arrangement, and but for magnetic metals and some other magnets set the film's thinning and inner displacements and each slab's far face, which DFT holds as they are. r²SCAN+rVV10 in our DFT code (PAW, 480 eV, dipole correction) relaxed up to 6 Å on each side of the interface, and the same atoms of each slab alone, for up to three pairs of endings. The values are those of the pair with the highest work of separation less the cost of its two cuts, which is the potential's less what the bare slabs gain in DFT. Band edges are those of the unstrained bulk crystals in HSE06, plus any spin–orbit shift from r²SCAN in VASP, lined up by the atoms' potentials in each slab's middle, and followed to the interface along any field there.", "check_against_measurements": {"summary": "The barriers were compared with published measurements on 249 pairs, whatever face was measured and with a pair's two barriers related by its measured gap, and were 0.45 eV off for electrons and 0.53 for holes (root mean square), with the largest misses on wide gaps. Their differences between two substrates under one metal beat predicting none, though for electrons only narrowly without the gaps of over 5 eV, but those between two metals on one substrate didn't: they were 0.44 eV off against 0.38, though 70% of those measured at 0.2 eV or more had the right sign. The works were compared with those of 62 pairs, mostly from liquid drops on ceramics or glass and then raised by 28% (the median by which the solid metals' calculated surface energies exceed their liquids' measured surface tensions), and were 0.76 J/m² too high on average, most of all on nitrides, SiC and diamond, and their differences were worse than predicting none (1.04 against 0.54 J/m²). The dipole is unchecked. Where two metals' barriers were calculated to differ by 0.65 eV or more, the measured difference was typically a third of that, so a ranking of metals is the calculation's, and may not hold in real contacts. The 25 electron barriers that were calculated at 0.6 eV or less, with 1.5 eV or more for holes, were 0.5 eV too low on average. About a fifth of the library was added after this comparison: most of its magnets, ordered alloys and semimetals, every crystal of over 24 atoms, and those with Pr, Nd or a noble gas. Eleven electron barriers with those metals, seven of them Cr's, were then 0.77 eV off, or 0.43 without Cr on BN, which was 2.2 eV too low. Three more were stopped unfinished.", "properties": {"electron barrier": {"bar": "missed, with an error in a change of substrate of 0.63 eV, against a bar of 0.40 and 1.31 for predicting no change", "least_change_taken_as_resolved": "0.65 eV"}, "hole barrier": {"bar": "missed, with an error in a change of substrate of 0.80 eV, against a bar of 0.40 and 1.71 for predicting no change", "least_change_taken_as_resolved": "0.8 eV"}}, "failed": {"a barrier's change between two metals on one substrate": "an error of 0.44 eV, against a bar of 0.40 and 0.38 for predicting no change", "work of separation": "an error in a change of 1.04 J/m², against a bar of 0.45 and 0.54 for predicting no change"}}, "known_limit": "Against measurements of liquid metals on crystals with a gap, this method's works of separation did worse than predicting no change. They are those of ideal, clean faces, and can be many times the measured ones, above all on diamond, SiC and nitrides.", "warnings": ["Nothing tests whether the two crystals would react, or whether this interface could be grown. Other faces, endings or oxygen contents can give very different values."], "substrate": {"formula": "MoS2", "space_group": "P6_3/mmc", "lattice_lengths_A": [3.175, 3.175, 12.402], "face": "(0001)", "cells_in_the_ending": 1, "outer_planes_before_relaxing": "S, Mo at 1.6 Å", "hse06_gap_eV": 1.45, "r2scan_rvv10_gap_without_spin_orbit_coupling_eV": 1.01, "spin_orbit_coupling_included": true, "bare_ionisation_energy_eV": 5.73, "bare_electron_affinity_eV": 4.29}, "film": {"formula": "Pd2Si", "space_group": "P-62m", "lattice_lengths_A": [6.466, 6.466, 3.492], "face": "(0001)", "cells_in_the_ending": 1, "outer_planes_before_relaxing": "Pd₃Si, Pd₃Si₂ at 1.7 Å", "note": "The lattice lengths are the unstrained crystal's, and the bare levels the strained film's.", "bare_work_function_eV": 4.66}, "fit": "1 cell of Pd₂Si(0001) on 4 of MoS₂(0001), with [11-20] along [11-20], in 34.9 Å² and 84 atoms; the film is strained by −1.8% and −1.8% in the plane and +3.2% along its normal", "values": {"electron_barrier_eV": 0.48, "hole_barrier_eV": 0.96, "work_of_separation_J_per_m2": 1.15, "shortest_distance_across_A": 2.37, "interface_dipole_eV": -0.11}, "standard_errors": {}, "definitions": {"electron_barrier_eV": "The substrate's conduction edge less the Fermi level.", "hole_barrier_eV": "The Fermi level less the substrate's valence edge.", "work_of_separation_J_per_m2": "The energy to part the interface into two relaxed slabs, with the film still strained.", "shortest_distance_across_A": "The shortest distance between an atom of the substrate and one of the film.", "interface_dipole_eV": "How far joining raises the film's levels against the substrate's, from where a common vacuum level puts them."}, "search": ["the learned potential PET-MAD, with D3's dispersion, relaxed 32 placings of 2 pairs of endings, and has a work of separation of 1.33 J/m² for this one", "MoS₂ ends, before relaxing and in one cell of its face, in S, Mo at 1.6 Å", "Pd₂Si ends, before relaxing and in one cell of its face, in Pd₃Si, Pd₃Si₂ at 1.7 Å"], "other_endings": ["in the same DFT with Pd₂Si ending in Pd₃Si₂, Pd₃Si at 1.7 Å, which ranks 0.13 J/m² behind: electron barrier 0.38 eV, hole barrier 1.07 eV, dipole −0.10 eV and work of separation 1.01 J/m² (its joined cell's furthest atom, of Si, moved 0.78 Å)"], "bonding": "shortest distance across 2.37 Å (Si–S, the film's atom first); contacts within 1.17 times their covalent radii and 0.7 Å of both atoms' shortest: Si–S 2.9 per nm² at 2.37 Å, Pd–S 8.6 per nm² at 2.43–2.44 Å", "structure": {"cell_A": [[6.35, 0.0, 0.0], [-3.175, 5.499, 0.0], [0.0, 0.0, 50.4]], "symbols": "S Mo S S Mo S S Mo S S Mo S S Mo S S Mo S S Mo S S Mo S S Mo S S Mo S S Mo S S Mo S S Mo S S Mo S S Mo S S Mo S Pd Pd Pd Si Si Pd Pd Pd Si Pd Pd Pd Si Si Pd Pd Pd Si Pd Pd Pd Si Si Pd Pd Pd Si Pd Pd Pd Si Si Pd Pd Pd Si", "substrate_atoms": 48, "positions_from_the_learned_potential_A": [[1.59, 0.92, 7.02], [-0.0, 1.83, 8.58], [1.59, 0.92, 10.13], [-0.0, 1.83, 13.18], [1.59, 0.92, 14.74], [-0.0, 1.83, 16.29], [1.59, 0.92, 19.38], [-0.0, 1.83, 20.94], [1.59, 0.92, 22.5], [-0.0, 1.84, 25.47], [1.57, 0.92, 27.03], [-0.02, 1.84, 28.61], [-0.0, 3.67, 7.02], [-1.59, 4.58, 8.58], [-0.0, 3.67, 10.13], [-1.59, 4.58, 13.18], [-0.0, 3.67, 14.74], [-1.59, 4.58, 16.29], [-0.0, 3.67, 19.38], [-1.59, 4.58, 20.94], [-0.0, 3.67, 22.5], [-1.58, 4.6, 25.47], [0.0, 3.67, 27.04], [-1.56, 4.61, 28.6], [4.76, 0.92, 7.02], [3.17, 1.83, 8.58], [4.76, 0.92, 10.13], [3.17, 1.83, 13.18], [4.76, 0.92, 14.74], [3.17, 1.83, 16.29], [4.76, 0.92, 19.38], [3.17, 1.83, 20.94], [4.76, 0.92, 22.5], [3.18, 1.84, 25.47], [4.78, 0.9, 27.03], [3.18, 1.84, 28.52], [3.17, 3.67, 7.02], [1.59, 4.58, 8.58], [3.17, 3.67, 10.13], [1.59, 4.58, 13.18], [3.17, 3.67, 14.74], [1.59, 4.58, 16.29], [3.17, 3.67, 19.38], [1.59, 4.58, 20.94], [3.17, 3.67, 22.5], [1.6, 4.58, 25.47], [3.19, 3.69, 27.03], [1.61, 4.56, 28.61], [1.47, 1.84, 43.38], [4.05, 3.32, 43.38], [4.04, 0.35, 43.38], [0.01, 0.0, 43.11], [0.01, 3.67, 43.1], [-0.67, 1.84, 41.58], [-1.23, 5.18, 41.58], [1.95, 4.0, 41.58], [3.19, 1.84, 41.67], [1.53, 1.84, 39.81], [4.02, 3.28, 39.81], [4.02, 0.4, 39.81], [0.02, 0.01, 39.74], [0.02, 3.67, 39.74], [-0.64, 1.83, 38.02], [-1.25, 5.16, 38.02], [1.94, 4.02, 38.02], [3.19, 1.84, 38.02], [1.53, 1.84, 36.22], [4.02, 3.28, 36.21], [4.02, 0.4, 36.21], [0.02, 0.01, 36.22], [0.02, 3.67, 36.22], [-0.63, 1.85, 34.44], [-1.24, 5.15, 34.44], [1.92, 4.02, 34.44], [3.19, 1.84, 34.45], [1.53, 1.81, 32.67], [4.0, 3.29, 32.67], [4.04, 0.41, 32.67], [0.02, 0.01, 32.46], [0.02, 3.67, 32.62], [-0.67, 1.92, 30.94], [-1.16, 5.14, 30.95], [1.88, 3.96, 30.95], [3.19, 1.84, 30.86]], "relaxed_positions_A": [[1.59, 0.92, 7.02], [-0.0, 1.83, 8.58], [1.59, 0.92, 10.13], [0.0, 1.83, 13.18], [1.59, 0.92, 14.74], [0.0, 1.83, 16.29], [1.59, 0.92, 19.38], [0.0, 1.83, 20.94], [1.59, 0.92, 22.5], [-0.01, 1.84, 25.51], [1.57, 0.93, 27.05], [-0.03, 1.84, 28.65], [-0.0, 3.67, 7.02], [-1.59, 4.58, 8.58], [-0.0, 3.67, 10.13], [-1.59, 4.58, 13.18], [0.0, 3.67, 14.74], [-1.59, 4.58, 16.29], [0.0, 3.67, 19.38], [-1.59, 4.58, 20.94], [0.0, 3.67, 22.5], [-1.57, 4.6, 25.51], [0.01, 3.67, 27.07], [-1.56, 4.62, 28.65], [4.76, 0.92, 7.02], [3.17, 1.83, 8.58], [4.76, 0.92, 10.13], [3.17, 1.83, 13.18], [4.76, 0.92, 14.74], [3.17, 1.83, 16.29], [4.76, 0.92, 19.38], [3.17, 1.83, 20.94], [4.76, 0.92, 22.5], [3.18, 1.84, 25.51], [4.77, 0.9, 27.06], [3.18, 1.84, 28.56], [3.17, 3.67, 7.02], [1.59, 4.58, 8.58], [3.17, 3.67, 10.13], [1.59, 4.58, 13.18], [3.17, 3.67, 14.74], [1.59, 4.58, 16.29], [3.17, 3.67, 19.38], [1.59, 4.58, 20.94], [3.17, 3.67, 22.5], [1.6, 4.57, 25.51], [3.2, 3.69, 27.06], [1.61, 4.56, 28.65], [1.47, 1.84, 43.46], [4.04, 3.32, 43.46], [4.04, 0.35, 43.46], [0.01, 0.01, 43.19], [0.01, 3.67, 43.18], [-0.67, 1.84, 41.67], [-1.24, 5.19, 41.66], [1.94, 4.0, 41.67], [3.19, 1.84, 41.75], [1.53, 1.84, 39.89], [4.02, 3.28, 39.89], [4.02, 0.4, 39.89], [0.01, 0.01, 39.83], [0.01, 3.67, 39.82], [-0.64, 1.83, 38.1], [-1.26, 5.16, 38.1], [1.93, 4.03, 38.1], [3.19, 1.84, 38.1], [1.53, 1.84, 36.3], [4.02, 3.28, 36.3], [4.02, 0.4, 36.3], [0.01, 0.01, 36.3], [0.01, 3.67, 36.3], [-0.65, 1.85, 34.53], [-1.24, 5.15, 34.52], [1.92, 4.01, 34.53], [3.19, 1.84, 34.52], [1.52, 1.82, 32.74], [4.01, 3.3, 32.74], [4.04, 0.4, 32.74], [0.01, 0.01, 32.59], [0.01, 3.67, 32.69], [-0.69, 1.9, 30.99], [-1.17, 5.16, 31.0], [1.9, 3.95, 30.99], [3.19, 1.84, 30.93]], "largest_force_eV_per_A": 0.043}, "run_times": ["structure search with the learned potential PET-MAD and D3 (84 atoms): 147 s on 16 vCPUs (AMD EPYC).", "r²SCAN+rVV10 potentials and edges of a bulk crystal in our DFT code (6 atoms): 5 s on 16 vCPUs (Intel Xeon).", "HSE06 band edges of a bulk crystal in our DFT code (6 atoms): 6 s on 16 vCPUs (AMD EPYC).", "r²SCAN+rVV10 relaxation of a slab in our DFT code, 5 runs (36 to 84 atoms): 44 to 868 s each on 16 vCPUs (AMD EPYC, Intel Xeon).", "r²SCAN+rVV10 single point of a slab in our DFT code, 5 runs (36 to 84 atoms): 38 to 809 s each on 16 vCPUs (AMD EPYC, Intel Xeon)."]}